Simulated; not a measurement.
{"formula": "Fr2MgTe2", "space_group": "Ibam", "property": "relaxed structure and formation energy", "method": {"name": "r²SCAN+rVV10", "program": "dft", "known_error": "On compounds with a large volume per atom in our tests, it missed measured formation enthalpies by 0.06 eV per atom and volumes by 1.7% on average."}, "notes": ["A learned potential took the relaxation's first steps, and DFT finished it. No distortion of lower symmetry was looked for, except any that an order of spins or orbitals brings, so the crystal may be unstable against one.", "The values with spin–orbit coupling rest on a further run, with no atom moved. All the others leave it out.", "The hull is built from a list of measured and predicted phases of these elements, in the same method. Most of those were relaxed by a learned potential and then loosely by DFT, which in a few left the potential's cell as it was.", "Our list of phases has no other structure of this formula, so none was compared.", "Nearly all the compounds of Fr from which the hull is built are copies of like elements' compounds, so a missing competing phase is likelier than usual.", "Francium has no stable isotope, so this crystal is radioactive.", "The gap in r²SCAN+rVV10 is typically 20 to 30% too narrow, by our tests."], "values": {"formation_energy_eV_per_atom": -1.236, "energy_above_hull_meV_per_atom": 0, "band_gap_eV": 2.35, "gap_is_direct": false, "least_direct_gap_eV": 2.62, "density_g_per_cm3": 5.25, "volume_Å3_per_atom": 45.86, "magnetic_order": "none", "formation_energy_with_spin_orbit_eV_per_atom": -1.234, "band_gap_with_spin_orbit_eV": 2.31, "least_direct_gap_with_spin_orbit_eV": 2.45, "dimensions_of_bonding": 3, "is_polar": false, "nearest_neighbours_Å": {"Mg–Te": 2.82, "Fr–Te": 3.92}, "neighbours": {"Fr": "6 Te at 3.92 to 4.26 Å and 2 Mg at 3.99 Å", "Mg": "4 Te at 2.82 Å [MgTe₄ tetrahedron, angles 99 to 116°]", "Te": "2 Mg at 2.82 Å (81° apart) and 6 Fr at 3.92 to 4.26 Å"}, "shortest_distances_of_other_pairs_Å": {"Mg–Mg": 3.65}, "lowest_mixture_of_other_formulas": [{"formula": "Fr6MgTe4", "space_group": "P6_3mc", "share_of_atoms": 0.55, "formation_energy_eV_per_atom": -1.21, "structure_is_by_analogy": true}, {"formula": "Fr2Mg3Te4", "space_group": "Ibam", "share_of_atoms": 0.45, "formation_energy_eV_per_atom": -1.203, "structure_is_by_analogy": true}], "energy_above_that_mixture_meV_per_atom": -29}, "structure": {"cell": {"a": 8.09, "b": 15.538, "c": 7.296}, "sites": [["Fr", "8j", 0.1646, 0.3524, 0], ["Mg", "4a", 0, 0, 0.25], ["Te", "8j", 0.1836, 0.0999, 0]], "relaxed_in": "r²SCAN+rVV10", "before_relaxation": {"source": "a guess, made by putting other elements into another crystal's structure, with its cell estimated from like compounds, by learned potentials and a fit to DFT's volumes", "space_group": "Ibam", "cell": {"a": 8.161, "b": 15.558, "c": 7.421}, "sites": [["Fr", "8j", 0.1683, 0.3556, 0], ["Mg", "4a", 0, 0, 0.25], ["Te", "8j", 0.1848, 0.1015, 0]]}}, "notes_on_the_results": {"notes": ["Through its 4 Te, Mg shares edges with 2 Mg. That count leaves out Fr.", "The formation energy is relative to bcc Fr (a calculated form, as the solid has never been made), hcp Mg and trigonal Te.", "The relaxed crystal is itself among the listed phases, one built by analogy with a form of Cs₂MgTe₂.", "No moments survive from a start with parallel spins.", "The band gap is indirect, from the zone-boundary point k = (0, 1, 0) to Γ. The least direct gap lies at Γ. Here k is in the reciprocal axes of the conventional cell."]}, "run_times": {"relaxation_and_ground_state": ["The learned potential PET-MAD, first guess at the structure, which DFT may not use (10 atoms): 10 s on 4 vCPUs (AMD EPYC).", "r²SCAN+rVV10 single point, 2 runs (10 atoms): 46 s (16 k-points) and 2.7 min (3×3×3 k-mesh, spin-polarised) on 4 vCPUs (Intel Xeon).", "r²SCAN+rVV10 relaxation (10 atoms, 3×3×3 k-mesh, 7 steps): 5.6 min on 4 vCPUs (Intel Xeon).", "r²SCAN+rVV10 relaxation (10 atoms, 96 k-points, 2 steps): 61 s on 16 vCPUs (Intel Xeon).", "r²SCAN+rVV10 single point with band energies (10 atoms, 24 k-points, bands at 58 k-points): 30 s on 16 vCPUs (Intel Xeon).", "r²SCAN+rVV10 single point with band energies (10 atoms, 24 k-points, bands at 16 k-points): 51 s on 4 vCPUs (Intel Xeon).", "r²SCAN+rVV10+SOC single point with band energies (10 atoms, 16 k-points, bands at 10 k-points): 2.0 min on 16 vCPUs (Intel Xeon).", "Together these used 96 vCPU-minutes."]}}